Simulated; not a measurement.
{"formula": "V6Zn7", "space_group": "R-3m", "property": "altermagnetism and spin splitting", "method": {"name": "r²SCAN", "program": "dft", "known_error": "Its classing of a given order agreed with a second analysis for all 137 antiferromagnets in our tests, so it is as sure as the calculated order and structure."}, "notes": ["The remaining notes are on the crystal's structure and ground state.", "r²SCAN can give a metal moments that are too large, or that the real one lacks, and can choose the wrong order.", "r²SCAN's large moments on V made several metals' volumes over 5% too large in our tests."], "structure": {"cell": {"a": 4.883, "c": 25.958}, "sites": [["V", "6c", 0, 0, 0.1661], ["V", "6c", 0, 0, 0.3533], ["V", "6c", 0, 0, 0.4592], ["Zn", "3a", 0, 0, 0], ["Zn", "18h", 0.1643, 0.8357, 0.7445]], "relaxed_in": "r²SCAN", "starting_structure": "a guess, made by putting other elements into another crystal's structure, and relaxing or resizing it with learned potentials"}, "values": {"is_altermagnet": false, "largest_spin_moment_within_a_sphere_μB": 2.16}, "ground_state": {"method": "r²SCAN", "program": "dft", "energy_above_hull_meV_per_atom": 43, "magnetic_order": "antiferromagnetic"}, "notes_on_the_results": {"notes": ["In the calculated order, spins are parallel out to 2.12 Å, and opposed in all of the V2–V3 pairs at 2.75 Å and in none of the V1–V1 pairs at 2.82 Å. An element's sites are numbered as they come in the structure. The real crystal's pattern can be another.", "It isn't an altermagnet, since a translation takes one spin's atoms to the other's, which makes the two spins' bands the same at every k-point. None of the orders that were searched is one."]}}